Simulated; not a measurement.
{"formula": "K3La(BO3)2", "space_group": "Pnnm", "property": "effective masses", "method": {"name": "r²SCAN without spin–orbit coupling or phonons, as the bare bands' conductivity masses, averaged over each edge's carriers at 300 K", "program": "The DFT code and BoltzTraP2 26.3.1", "known_error": "In our tests against HSE06 with spin–orbit coupling, r²SCAN's mean masses were 8% off for the electrons of 12 semiconductors and 13% off for the holes of nine, which were mostly too light."}, "notes": ["A carrier's mass is the harmonic mean over directions.", "The distance to the next band is the least at one k-point, among the states within 0.1 eV of the edge.", "The remaining notes are on the crystal's structure and ground state.", "The gap in r²SCAN is typically 20 to 30% too narrow, by our tests."], "values": {"electron_mass_mₑ": 0.57, "electron_masses_by_direction_mₑ": {"along a": 0.44, "along b": 0.67, "along c": 0.67}, "electron_density_of_states_mass_mₑ": 0.58, "effective_density_of_conduction_states_at_300_K_per_cm3": 1.1e+19, "conduction_bottom_at": "Γ", "distance_to_the_next_conduction_band_eV": 1.0, "hole_mass_mₑ": 2.4, "hole_masses_by_direction_mₑ": {"along c": 1.6, "along b": 2.0, "along a": 8.1}, "hole_density_of_states_mass_mₑ": 2.9, "effective_density_of_valence_states_at_300_K_per_cm3": 1.2e+20, "valence_top_at": "Γ", "distance_to_the_next_valence_band_eV": 0.0}, "structure": {"cell": {"a": 6.964, "b": 9.705, "c": 5.676}, "sites": [["K", "2a", 0, 0, 0], ["K", "4g", 0.2381, 0.3317, 0], ["La", "2d", 0, 0.5, 0.5], ["B", "4g", 0.2423, 0.6648, 0], ["O", "4g", 0.296, 0.8021, 0], ["O", "8h", 0.2147, 0.5962, 0.2109]], "relaxed_in": "r²SCAN", "starting_structure": "a guess, made by putting other elements into another crystal's structure, and relaxing or resizing it with learned potentials"}, "ground_state": {"method": "r²SCAN", "program": "dft", "energy_above_hull_meV_per_atom": 0, "magnetic_order": "none"}, "run_times": {"this_property": ["r²SCAN single point with band energies, 6 runs (24 atoms, 24 k-points): from 7 s (bands at 25 k-points) to 25 s (bands at 320 k-points) on 16 vCPUs (AMD EPYC), summing to 95 s.", "BoltzTraP2, band interpolation and Boltzmann transport (24 atoms, 5 bands, 403 irreducible k-points): 8 s on 4 vCPUs (Intel Xeon).", "Together these used 26 vCPU-minutes."]}}